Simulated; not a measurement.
{"material": "Fm-3m HfO₂(111) on P6₃mc GaN(10-10)", "family": "junctions of semiconductors and insulators", "design": {"substrate": "GaN", "film": "HfO2 Fm-3m", "fit": 1}, "method": "One abrupt interface between two stoichiometric slabs in vacuum, at 0 K, with the film strained to the substrate. Indices are on the axes of each space group's standard setting. Each crystal was relaxed beforehand in r²SCAN+rVV10 in VASP. The learned potential PET-MAD ranked its faces and endings, and with D3 chose the arrangement, and but for magnetic metals and some other magnets set the film's thinning and inner displacements and each slab's far face, which DFT holds as they are. r²SCAN+rVV10 in our DFT code (PAW, 480 eV, dipole correction) relaxed up to 6 Å on each side of the interface, and the same atoms of each slab alone, for up to three pairs of endings. The values are those of the pair with the highest work of separation less the cost of its two cuts, which is the potential's less what the bare slabs gain in DFT. Band edges are those of the unstrained bulk crystals in HSE06, plus any spin–orbit shift from r²SCAN in VASP, lined up by the atoms' potentials in each slab's middle, and followed to the interface along any field there.", "check_against_measurements": {"summary": "The valence offsets were compared with published measurements on 103 pairs, whatever face was measured, and the conduction offsets on 40, many of them derived from measured gaps. They were 0.91 and 0.93 eV off (root mean square). Half of the valence offsets were within 0.38 eV, but 19 missed by over 1 eV, and the worst by 3.9 eV. Sorted afterwards, those with a face that is said to be made neutral by a partly filled plane, or with a warning of a field, did no better than predicting no change, and those with a gap of over 6 eV were about 1.2 eV off. The work and the dipole are unchecked. About a fifth of the library was added after this comparison: most of its magnets, ordered alloys and semimetals, every crystal of over 24 atoms, and those with Pr, Nd or a noble gas.", "properties": {"valence offset": {"bar": "missed, with a mean error in a change of 0.92 eV, against a bar of 0.35 and 1.76 for predicting no change", "least_change_taken_as_resolved": "0.95 eV"}, "conduction offset": {"bar": "missed, with a mean error in a change of 0.70 eV, against a bar of 0.35 and 1.42 for predicting no change", "least_change_taken_as_resolved": "0.95 eV"}}}, "known_limit": "Our DFT code often warns that a k-mesh, which is shifted off Γ, lacks the crystal's symmetry. For 107 bulk crystals with that warning, the HSE06 gaps were within 0.1 eV of VASP's. Its effect on the slabs is untested.", "warnings": ["Nothing tests how far the two crystals would react in time, or whether this interface could be grown. Other faces, endings or oxygen contents can give very different values."], "substrate": {"formula": "GaN", "space_group": "P6_3mc", "lattice_lengths_A": [3.182, 3.182, 5.183], "face": "(10-10)", "cells_in_the_ending": 1, "outer_planes_before_relaxing": "GaN, GaN at 0.9 Å, GaN at 2.8 Å", "on_the_relaxed_bare_face": "each element's outermost atom lies at a depth of 0.0 Å for N and 0.2 Å for Ga", "hse06_gap_eV": 3.2, "r2scan_rvv10_gap_without_spin_orbit_coupling_eV": 2.32, "spin_orbit_coupling_included": true, "bare_ionisation_energy_eV": 6.54, "bare_electron_affinity_eV": 3.34}, "film": {"formula": "HfO2", "space_group": "Fm-3m", "lattice_lengths_A": [5.038, 5.038, 5.038], "face": "(111)", "cells_in_the_ending": 1, "outer_planes_before_relaxing": "O, Hf at 0.7 Å, O at 1.5 Å, O at 2.9 Å", "on_the_relaxed_bare_face": "each element's outermost atom lies at a depth of 0.0 Å for O and 0.9 Å for Hf", "note": "The lattice lengths are the unstrained crystal's, and the bare levels the strained film's.", "hse06_gap_eV": 5.43, "r2scan_rvv10_gap_without_spin_orbit_coupling_eV": 4.29, "spin_orbit_coupling_included": true, "bare_ionisation_energy_eV": 7.97, "bare_electron_affinity_eV": 2.54}, "fit": "3 cells of HfO₂(111) on 2 of GaN(10-10), with [11-2] along [1-21-3], in 33.0 Å² and 119 atoms; the film is strained by +3.1% and −3.0% in the plane and +0.2% along its normal", "values": {"valence_offset_eV": -1.51, "conduction_offset_eV": 0.72, "work_of_separation_J_per_m2": 1.75, "shortest_distance_across_A": 1.92, "interface_dipole_eV": -0.08, "alignment": "straddling (type I), with the lower conduction edge in GaN and the higher valence edge in GaN"}, "standard_errors": {}, "definitions": {"valence_offset_eV": "The film's valence edge less the substrate's.", "conduction_offset_eV": "The film's conduction edge less the substrate's.", "work_of_separation_J_per_m2": "The energy to part the interface into two relaxed slabs, with the film still strained.", "shortest_distance_across_A": "The shortest distance between an atom of the substrate and one of the film.", "interface_dipole_eV": "How far joining raises the film's levels against the substrate's, from where a common vacuum level puts them."}, "search": ["the learned potential PET-MAD, with D3's dispersion, relaxed 32 placings, and has a work of separation of 1.72 J/m² for this one", "GaN ends, before relaxing and in one cell of its face, in GaN, GaN at 0.9 Å, GaN at 2.8 Å", "HfO₂ ends, before relaxing and in one cell of its face, in O, Hf at 0.7 Å, O at 1.5 Å, O at 2.9 Å"], "other_endings": [], "bonding": "shortest distance across 1.92 Å (O–Ga, the film's atom first); contacts within 1.17 times their covalent radii and 0.7 Å of both atoms' shortest: O–Ga 6.1 per nm² at 1.92–1.97 Å, Hf–N 3.0 per nm² at 2.08 Å", "structure": {"cell_A": [[3.182, 5.183, 0.0], [-3.182, 5.183, 0.0], [0.0, 0.0, 53.76]], "symbols": "Ga N Ga N Ga N Ga N Ga N Ga N Ga N Ga N Ga N Ga N Ga N Ga N Ga N Ga N Ga N Ga N Ga N Ga N Ga N Ga N Ga N Ga N Ga N Ga N Ga N Ga N Ga N Ga N O Hf O O Hf O O Hf O O Hf O O Hf O O Hf O O Hf O O Hf O O Hf O O Hf O O Hf O O Hf O O Hf O O Hf O O Hf O O Hf O O Hf O O Hf O O Hf O O Hf O O Hf O", "substrate_atoms": 56, "positions_from_the_learned_potential_A": [[-0.0, 10.2, 7.72], [0.0, 8.41, 7.46], [1.59, 2.61, 8.26], [-1.59, 5.84, 8.33], [1.59, 5.16, 10.23], [1.59, 3.22, 10.18], [0.0, 2.61, 11.09], [-0.0, 0.65, 11.1], [-0.0, 10.37, 12.94], [-0.0, 8.41, 12.94], [-1.59, 7.77, 13.86], [-1.59, 5.82, 13.86], [1.59, 5.18, 15.69], [1.59, 3.23, 15.69], [0.0, 2.59, 16.61], [0.0, 0.64, 16.61], [-0.0, 10.37, 18.45], [-0.0, 8.41, 18.45], [-1.59, 7.77, 19.37], [-1.59, 5.82, 19.37], [1.59, 5.19, 21.21], [1.59, 3.24, 21.19], [-0.0, 2.59, 22.11], [0.01, 0.64, 22.1], [3.14, 5.2, 23.96], [-0.04, 8.43, 23.95], [-1.62, 7.72, 24.78], [-1.58, 5.77, 24.85], [-0.0, 5.01, 7.72], [0.0, 3.22, 7.46], [-1.59, 2.61, 8.26], [1.59, 5.84, 8.33], [-1.59, 5.16, 10.23], [-1.59, 3.22, 10.18], [0.0, 7.79, 11.09], [-0.0, 5.83, 11.1], [-0.0, 5.18, 12.94], [-0.0, 3.23, 12.94], [1.59, 7.77, 13.86], [1.59, 5.82, 13.86], [-1.59, 5.18, 15.69], [-1.59, 3.23, 15.69], [0.0, 7.77, 16.61], [0.0, 5.82, 16.61], [-0.0, 5.18, 18.45], [-0.0, 3.23, 18.45], [1.59, 7.77, 19.37], [1.59, 5.82, 19.37], [-1.59, 5.18, 21.21], [-1.6, 3.23, 21.2], [-0.01, 7.77, 22.11], [-0.0, 5.82, 22.11], [0.08, 5.21, 23.98], [0.0, 3.26, 23.94], [1.57, 7.78, 24.78], [1.62, 5.9, 24.82], [-0.68, 7.27, 46.3], [1.64, 3.82, 45.48], [0.45, 2.09, 44.75], [1.61, 3.82, 43.34], [0.53, 2.09, 42.6], [-0.52, 7.27, 41.86], [0.62, 2.09, 40.4], [-0.45, 7.27, 39.67], [1.65, 3.82, 38.94], [-0.44, 7.27, 37.49], [1.67, 3.82, 36.76], [0.59, 2.09, 36.03], [1.68, 3.82, 34.57], [0.61, 2.09, 33.84], [-0.47, 7.27, 33.11], [0.7, 2.17, 31.61], [-0.39, 7.22, 30.87], [1.73, 4.07, 30.17], [-0.17, 7.75, 28.78], [1.58, 3.9, 28.1], [1.36, 2.47, 26.68], [-0.68, 3.82, 46.3], [-1.54, 5.54, 45.48], [0.45, 9.0, 44.75], [-1.57, 5.54, 43.34], [0.53, 9.0, 42.6], [-0.52, 3.82, 41.86], [0.62, 9.0, 40.4], [-0.45, 3.82, 39.67], [-1.53, 5.54, 38.94], [-0.44, 3.82, 37.49], [-1.52, 5.54, 36.76], [0.59, 9.0, 36.03], [-1.5, 5.54, 34.57], [0.61, 9.0, 33.84], [-0.47, 3.82, 33.11], [0.73, 8.9, 31.6], [-0.38, 3.89, 30.91], [-1.5, 5.56, 30.13], [-0.25, 3.41, 28.81], [-1.55, 5.49, 26.92], [-1.74, 3.43, 26.55], [2.5, 5.54, 46.3], [1.64, 7.27, 45.48], [0.45, 5.54, 44.75], [1.61, 7.27, 43.34], [0.53, 5.54, 42.6], [2.66, 5.54, 41.86], [0.62, 5.54, 40.4], [2.73, 5.54, 39.67], [1.65, 7.27, 38.94], [2.74, 5.54, 37.49], [1.67, 7.27, 36.76], [0.59, 5.54, 36.03], [1.68, 7.27, 34.57], [0.61, 5.54, 33.84], [2.71, 5.54, 33.11], [0.54, 5.55, 31.73], [2.94, 5.54, 31.02], [1.72, 6.91, 30.1], [2.96, 5.51, 27.88], [1.62, 7.18, 28.04], [0.38, 5.54, 27.44]], "relaxed_positions_A": [[-0.0, 10.2, 7.72], [0.0, 8.41, 7.46], [1.59, 2.61, 8.26], [-1.59, 5.84, 8.33], [1.59, 5.16, 10.23], [1.59, 3.22, 10.18], [0.0, 2.61, 11.09], [-0.0, 0.65, 11.1], [0.0, 10.37, 12.94], [0.0, 8.41, 12.94], [-1.59, 7.77, 13.86], [-1.59, 5.82, 13.86], [1.59, 5.18, 15.69], [1.59, 3.23, 15.69], [0.0, 2.59, 16.61], [0.0, 0.64, 16.61], [0.0, 10.37, 18.45], [0.0, 8.41, 18.45], [-1.59, 7.77, 19.37], [-1.59, 5.82, 19.37], [1.6, 5.19, 21.2], [1.59, 3.24, 21.2], [-0.0, 2.59, 22.1], [0.01, 0.64, 22.11], [3.14, 5.19, 23.97], [-0.04, 8.42, 23.95], [-1.62, 7.7, 24.77], [-1.57, 5.76, 24.86], [-0.0, 5.01, 7.72], [0.0, 3.22, 7.46], [-1.59, 2.61, 8.26], [1.59, 5.84, 8.33], [-1.59, 5.16, 10.23], [-1.59, 3.22, 10.18], [0.0, 7.79, 11.09], [-0.0, 5.83, 11.1], [0.0, 5.18, 12.94], [0.0, 3.23, 12.94], [1.59, 7.77, 13.86], [1.59, 5.82, 13.86], [-1.59, 5.18, 15.69], [-1.59, 3.23, 15.69], [0.0, 7.77, 16.61], [0.0, 5.82, 16.61], [0.0, 5.18, 18.45], [0.0, 3.23, 18.45], [1.59, 7.77, 19.37], [1.59, 5.82, 19.37], [-1.58, 5.18, 21.21], [-1.6, 3.23, 21.21], [-0.01, 7.77, 22.1], [0.0, 5.82, 22.12], [0.08, 5.2, 23.98], [0.01, 3.25, 23.95], [1.57, 7.76, 24.77], [1.63, 5.88, 24.86], [-0.69, 7.27, 46.28], [1.63, 3.82, 45.45], [0.43, 2.09, 44.72], [1.59, 3.82, 43.32], [0.52, 2.09, 42.57], [-0.54, 7.27, 41.84], [0.61, 2.09, 40.38], [-0.47, 7.27, 39.65], [1.63, 3.82, 38.92], [-0.46, 7.27, 37.47], [1.65, 3.82, 36.74], [0.57, 2.09, 36.0], [1.67, 3.82, 34.55], [0.59, 2.09, 33.82], [-0.49, 7.27, 33.09], [0.68, 2.16, 31.6], [-0.39, 7.23, 30.83], [1.71, 4.07, 30.16], [-0.17, 7.78, 28.78], [1.57, 3.91, 28.08], [1.36, 2.47, 26.68], [-0.69, 3.82, 46.28], [-1.56, 5.54, 45.45], [0.43, 9.0, 44.72], [-1.59, 5.54, 43.32], [0.52, 9.0, 42.57], [-0.54, 3.81, 41.84], [0.61, 9.0, 40.38], [-0.47, 3.82, 39.65], [-1.55, 5.54, 38.92], [-0.46, 3.82, 37.47], [-1.53, 5.54, 36.74], [0.57, 9.0, 36.0], [-1.52, 5.54, 34.55], [0.59, 9.0, 33.82], [-0.49, 3.82, 33.09], [0.72, 8.91, 31.58], [-0.39, 3.89, 30.87], [-1.5, 5.56, 30.1], [-0.25, 3.38, 28.81], [-1.57, 5.49, 26.92], [-1.74, 3.44, 26.54], [2.49, 5.54, 46.28], [1.63, 7.27, 45.45], [0.43, 5.54, 44.72], [1.59, 7.27, 43.32], [0.52, 5.54, 42.57], [2.65, 5.54, 41.84], [0.61, 5.54, 40.38], [2.71, 5.54, 39.65], [1.63, 7.27, 38.92], [2.73, 5.54, 37.47], [1.65, 7.27, 36.74], [0.57, 5.54, 36.0], [1.67, 7.27, 34.55], [0.59, 5.54, 33.82], [2.7, 5.54, 33.09], [0.53, 5.55, 31.71], [2.94, 5.54, 30.98], [1.7, 6.91, 30.09], [2.94, 5.52, 27.88], [1.6, 7.18, 28.02], [0.35, 5.55, 27.46]], "largest_force_eV_per_A": 0.07}, "run_times": ["structure search with the learned potential PET-MAD and D3 (119 atoms): 312 s on 16 vCPUs (AMD EPYC).", "r²SCAN+rVV10 potentials and edges of a bulk crystal in our DFT code, 2 runs (3 to 4 atoms): 6 to 7 s each on 16 vCPUs (Intel Xeon).", "HSE06 band edges of a bulk crystal in our DFT code, 2 runs (3 to 4 atoms): 8 to 9 s each on 16 vCPUs (Intel Xeon).", "r²SCAN+rVV10 relaxation of a slab in our DFT code, 3 runs (56 to 119 atoms): 66 to 576 s each on 16 vCPUs (AMD EPYC).", "r²SCAN+rVV10 single point of a slab in our DFT code, 3 runs (56 to 119 atoms): 19 to 134 s each on 16 vCPUs (AMD EPYC, Intel Xeon)."]}